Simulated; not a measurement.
{"formula": "AgIn(SeO3)2", "space_group": "Pnma", "property": "band gap", "method": {"name": "HSE06, without phonons or spin–orbit coupling, but for the values that name the coupling", "program": "dft", "known_error": "In our tests on crystals other than halides to which it gave 4 to 6 eV, HSE06 missed 14 measured band gaps by 0.4 eV on average, nearly always too narrow, and 28 edges of absorption by as much, either way."}, "notes": ["Coordinates of k are in the reciprocal axes of the conventional cell."], "values": {"band_gap_eV": 4.7, "gap_type": "direct", "valence_top_at": "Γ", "conduction_bottom_at": "Γ", "least_direct_gap_eV": 4.7, "band_gap_with_spin_orbit_eV": 4.62}, "structure": {"cell": {"a": 12.903, "b": 5.511, "c": 8.204}, "sites": [["Ag", "4c", 0.1185, 0.25, 0.0138], ["In", "4c", 0.4014, 0.25, 0.1934], ["Se", "4c", 0.2106, 0.25, 0.4878], ["Se", "4c", 0.4318, 0.25, 0.7826], ["O", "4c", 0.3379, 0.25, 0.4346], ["O", "4c", 0.4866, 0.25, 0.9707], ["O", "8d", 0.0036, 0.5146, 0.1927], ["O", "8d", 0.2159, 0.0069, 0.6168]], "relaxed_in": "r²SCAN", "starting_structure": "a guess, made by putting other elements into another crystal's structure, and relaxing or resizing it with learned potentials"}, "ground_state": {"method": "r²SCAN", "program": "dft", "energy_above_hull_meV_per_atom": 0, "band_gap_eV": 3.43, "magnetic_order": "none"}, "notes_on_the_results": {"notes": ["The valence bands are as high at the zone-boundary point k = (0.5, 0, 0.5), to within 0.01 eV.", "The gap with spin–orbit coupling is HSE06's, less the 0.08 eV that the coupling takes from the gap in r²SCAN on this structure."]}, "run_times": {"this_property": ["HSE06 single point with band energies (40 atoms, 18 k-points, bands at 6 k-points): 50 s on 32 vCPUs (AMD EPYC).", "r²SCAN+SOC single point with band energies (40 atoms, 16 k-points, with a search for the band edges over many further k-points): 44 s on 16 vCPUs (AMD EPYC).", "Together these used 38 vCPU-minutes.", "Of these, the runs added for a study of the band edges with spin–orbit coupling (methods run: r²SCAN+SOC) used 12 vCPU-minutes.", "A calculation may also rest on runs that weren't added for it."]}}